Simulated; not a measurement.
{"series": "Selective deposition: Hf(NMe₂)₄ [tetrakis(dimethylamido)hafnium] on a layer of each inhibitor on bare Co(0001)", "what_changes": "the inhibitor", "about": "These values are gathered from the members' own records, and the series may have further members that aren't given here. A pair of members is compared in the methods that have both. The methods disagree on it if two put it in opposite orders, each by more than any stated margin, and it's otherwise too close to tell if one is within that margin. Signs are counted likewise. A percentage is null where the mean size is within the margin. Agreement between methods doesn't show that they're right.", "quantities": [{"quantity": "the whole precursor's adsorption energy on the full layer, in eV", "methods_and_checks": ["Plane-wave PAW DFT on slabs in the DFT code. Learned potentials proposed the structures, r²SCAN+rVV10 converged them, and any other method is a single point on those. Energies have no zero-point terms. Each member has the fastest of its searched reactions, by transition-state theory at 250 °C and 10 Pa, so the sort can change along the series. A product can fall back until its by-product leaves, or until a further step uses it up, which is assumed to take a second. An H atom that splits off an arriving molecule on a metal is assumed not to return. The layer is one packing in a small periodic cell, on an ideal slab, and a missing molecule repeats in every cell. A real layer has a range of gaps, and boundaries and dirt, and can spread aside to make room. A co-reactant can also change it, as by hydrolysing a silane's remaining ligands. So these numbers don't say whether a real film grows. No barrier in a layer has been checked against a measurement. Forty cases on layers were searched again, from another seed and with twice the effort. In r²SCAN+rVV10, 76 bound states moved by 0.06 eV on average (5% of the binding), and three were lower by 0.2 to 0.9 eV. 126 reactions' tops moved by 0.15 eV (13% of their mean distance from the gas's level): 12 were lower by 0.2 to 1.3 eV, and 14 higher by 0.2 to 1.0. So the fastest rate at 250 °C moved over a hundredfold on 17 of 75 faces. Both searches share their potentials and their rules for sites, and can miss the same path. These are calculated steps on ideal slabs, and no forecast of whether or where a film grows, even where the methods agree. A rule that we built on such steps called 22 of 50 published cases of selective deposition rightly (44%), where always saying “no selectivity” gets 25."], "members": [{"member": "AcOH [acetic acid]", "r²SCAN+rVV10": -0.47, "rev-vdW-DF2": -0.56, "optB88-vdW": -0.82}, {"member": "EtOH [ethanol]", "r²SCAN+rVV10": -0.67, "rev-vdW-DF2": -0.58, "optB88-vdW": -0.86}, {"member": "Hacac [acetylacetone (enol)]", "r²SCAN+rVV10": -0.75, "rev-vdW-DF2": -0.62, "optB88-vdW": -0.9}, {"member": "Si(nPr)(OMe)₃ [trimethoxy(propyl)silane]", "r²SCAN+rVV10": -1.07, "rev-vdW-DF2": -0.91, "optB88-vdW": -1.27}, {"member": "SiMe₂(NMe₂)₂ [bis(dimethylamino)dimethylsilane]", "r²SCAN+rVV10": -1.89, "rev-vdW-DF2": -1.61, "optB88-vdW": -1.92}, {"member": "SiMe₃(NMe₂) [(dimethylamino)trimethylsilane]", "r²SCAN+rVV10": -0.88, "rev-vdW-DF2": -0.72, "optB88-vdW": -1.1}, {"member": "hexyne [3-hexyne]", "r²SCAN+rVV10": -0.76, "rev-vdW-DF2": -0.65, "optB88-vdW": -0.96}]}, {"quantity": "the energy of the fastest reaction's top on the full layer, from the reactants, in eV"}, {"quantity": "the whole precursor's adsorption energy on the layer with one molecule missing, in eV", "methods_and_checks": ["Plane-wave PAW DFT on slabs in the DFT code. Learned potentials proposed the structures, r²SCAN+rVV10 converged them, and any other method is a single point on those. Energies have no zero-point terms. Each member has the fastest of its searched reactions, by transition-state theory at 250 °C and 10 Pa, so the sort can change along the series. A product can fall back until its by-product leaves, or until a further step uses it up, which is assumed to take a second. An H atom that splits off an arriving molecule on a metal is assumed not to return. The layer is one packing in a small periodic cell, on an ideal slab, and a missing molecule repeats in every cell. A real layer has a range of gaps, and boundaries and dirt, and can spread aside to make room. A co-reactant can also change it, as by hydrolysing a silane's remaining ligands. So these numbers don't say whether a real film grows. No barrier in a layer has been checked against a measurement. Forty cases on layers were searched again, from another seed and with twice the effort. In r²SCAN+rVV10, 76 bound states moved by 0.06 eV on average (5% of the binding), and three were lower by 0.2 to 0.9 eV. 126 reactions' tops moved by 0.15 eV (13% of their mean distance from the gas's level): 12 were lower by 0.2 to 1.3 eV, and 14 higher by 0.2 to 1.0. So the fastest rate at 250 °C moved over a hundredfold on 17 of 75 faces. Both searches share their potentials and their rules for sites, and can miss the same path. These are calculated steps on ideal slabs, and no forecast of whether or where a film grows, even where the methods agree. A rule that we built on such steps called 22 of 50 published cases of selective deposition rightly (44%), where always saying “no selectivity” gets 25."], "members": [{"member": "AcOH [acetic acid]", "r²SCAN+rVV10": -0.61, "rev-vdW-DF2": -0.73, "optB88-vdW": -0.99}, {"member": "EtOH [ethanol]", "r²SCAN+rVV10": -0.66, "rev-vdW-DF2": -0.55, "optB88-vdW": -0.83}, {"member": "Hacac [acetylacetone (enol)]", "r²SCAN+rVV10": -0.73, "rev-vdW-DF2": -0.38, "optB88-vdW": -0.71}, {"member": "Si(nPr)(OMe)₃ [trimethoxy(propyl)silane]", "r²SCAN+rVV10": -2.38, "rev-vdW-DF2": -2.01, "optB88-vdW": -2.31}, {"member": "SiMe₃(NMe₂) [(dimethylamino)trimethylsilane]", "r²SCAN+rVV10": -1.16, "rev-vdW-DF2": -1.02, "optB88-vdW": -1.37}, {"member": "hexyne [3-hexyne]", "r²SCAN+rVV10": -0.89, "rev-vdW-DF2": -0.71, "optB88-vdW": -1.04}]}, {"quantity": "the energy of the fastest reaction's top on the layer with one molecule missing, from the reactants, in eV"}]}